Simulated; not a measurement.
{"formula": "AlTa3(PO4)6", "space_group": "R3", "property": "band gap", "method": {"name": "HSE06, without phonons or spin–orbit coupling, but for the values that name the coupling", "program": "dft"}, "notes": ["The change that spin–orbit coupling makes to the gap is from HSE06 made self-consistent with it.", "Coordinates of k are in the reciprocal axes of the conventional cell."], "values": {"band_gap_eV": 5.36, "gap_type": "indirect", "valence_top_at": "Γ", "conduction_bottom_at": "zone-boundary point k = (0, 0, 1.5)", "least_direct_gap_eV": 5.4, "least_direct_gap_at": "zone-boundary point k = (0, 0, 1.5)", "band_gap_with_spin_orbit_eV": 5.3, "gap_type_with_spin_orbit": "indirect, but nearly direct", "least_direct_gap_with_spin_orbit_eV": 5.33}, "structure": {"cell": {"a": 8.584, "c": 22.076}, "sites": [["Al", "3a", 0, 0, 0.0004], ["Ta", "3a", 0, 0, 0.2169], ["Ta", "3a", 0, 0, 0.4994], ["Ta", "3a", 0, 0, 0.7151], ["P", "9b", 0.0045, 0.7272, 0.1042], ["P", "9b", 0.0144, 0.296, 0.6083], ["O", "9b", 0.0183, 0.1975, 0.265], ["O", "9b", 0.0324, 0.2005, 0.5517], ["O", "9b", 0.0357, 0.8303, 0.7633], ["O", "9b", 0.0415, 0.844, 0.0501], ["O", "9b", 0.1641, 0.6927, 0.8294], ["O", "9b", 0.1668, 0.4674, 0.329], ["O", "9b", 0.1645, 0.6966, 0.1156], ["O", "9b", 0.1799, 0.4722, 0.6177]], "relaxed_in": "r²SCAN", "starting_structure": "a guess, made by putting other elements into another crystal's structure, and relaxing or resizing it with learned potentials"}, "ground_state": {"method": "r²SCAN", "program": "dft", "energy_above_hull_meV_per_atom": 0, "band_gap_eV": 4.2, "band_gap_with_spin_orbit_eV": 4.13, "magnetic_order": "none"}, "notes_on_the_results": {"on_the_method": {"known_error": "In our tests on 35 oxides of early transition metals to which it gave over 4 eV, HSE06's gap was always wider than the measured one, mostly an edge of absorption, by 1.0 eV on average."}}, "run_times": {"this_property": ["HSE06 single point with band energies (34 atoms, 16 k-points, bands at 2 k-points): 57 s on 16 vCPUs (AMD EPYC).", "HSE06 single point (34 atoms, 2×2×2 k-mesh): 19 s on 16 vCPUs (AMD EPYC).", "HSE06+SOC single point (34 atoms, 2×2×2 k-mesh): 99 s on 16 vCPUs (AMD EPYC).", "Together these used 47 vCPU-minutes."]}}